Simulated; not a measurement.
{"formula": "Gd4NS3Cl3", "space_group": "P6_3mc", "property": "magnetic ground state among collinear orders", "method": {"name": "r²SCAN", "program": "dft", "known_error": "On compounds whose moments are Gd's in our tests, it told rightly whether a magnet has a net moment or is an antiferromagnet in 74 of 88, and gave a net moment to 14 of the 68 antiferromagnets. Its competing phases and elements may have used any of our builds. Put on one zero, their energies agreed within 0.13 meV per atom in nine of ten, but about one magnetic run in fifty ended in another state."}, "notes": ["The moments are spins alone, and a site's is that within a sphere whose radius is about 0.4 of its atom's shortest bond.", "A label such as Gd1 counts that element's sites, in the structure's order.", "The gap in r²SCAN is typically 20 to 30% too narrow, by our tests."], "caution": "Some of these results are doubtful; see the notes after them.", "values": {"magnetic_order": "antiferromagnetic", "kind_of_order_is_decided_in_this_method": false, "net_moment_μB_per_formula_unit": 0.0, "site_moments_μB": {"Gd1": [6.86, -6.86], "Gd2": [6.83, -6.83]}, "list_of_orders": [{"order": "the ground state's order (spins opposed in 2/3 of the Gd2–Gd2 pairs at 3.57 Å, 2/3 of the Gd1–Gd2 pairs at 3.72 Å, 1/3 at 4.61 Å, 2/3 of the Gd2–Gd2 pairs at 5.56 Å and all at 5.86 Å)", "energy_meV_per_magnetic_atom": -1.7}, {"order": "spins opposed in 2/3 of the Gd2–Gd2 pairs at 3.57 Å, half of the Gd1–Gd2 pairs at 3.72 Å, half at 4.61 Å, 2/3 of the Gd2–Gd2 pairs at 5.56 Å and all at 5.86 Å", "energy_meV_per_magnetic_atom": -1.7}, {"order": "spins opposed in 2/3 of the Gd2–Gd2 pairs at 3.57 Å, 2/3 of the Gd1–Gd2 pairs at 3.72 Å, 2/3 at 4.61 Å, 2/3 of the Gd2–Gd2 pairs at 5.56 Å and 2/3 at 5.86 Å", "energy_meV_per_magnetic_atom": -1.6}, {"order": "parallel spins", "energy_meV_per_magnetic_atom": 0}]}, "structure": {"cell": {"a": 9.133, "c": 6.701}, "sites": [["Gd", "2b", "1/3", "2/3", 0], ["Gd", "6c", 0.2029, 0.7971, 0.4617], ["N", "2b", "1/3", "2/3", 0.3421], ["S", "6c", 0.4667, 0.5333, 0.7435], ["Cl", "6c", 0.1293, 0.8707, 0.0755]], "relaxed_in": "r²SCAN", "starting_structure": "a guess, made by putting other elements into another crystal's structure, and relaxing or resizing it with learned potentials"}, "ground_state": {"method": "r²SCAN", "program": "dft", "energy_above_hull_meV_per_atom": 0}, "notes_on_the_results": {"notes": ["By their coarse meshes of k-points, the list's energies can be several meV off.", "The magnetic order is undecided, since the lowest states are too close to rank with confidence. One of them has a net moment of 7.0 μB per formula unit, and the values are for another. Spins are opposed in 2/3 of the Gd2–Gd2 pairs at 3.57 Å and in 2/3 of the Gd1–Gd2 pairs at 3.72 Å. The pairs that S or Cl bridges at over 140° are Gd–Cl–Gd at 5.56 Å (145°), 2/3 opposed; and Gd–S–Gd at 5.86 Å (159°), all opposed.", "This is the lowest state found from 29 collinear starts. The list's distances and energies, per Gd, are from rougher runs with fewer k-points, on the structure relaxed from parallel spins. With the full k-points, and relaxed only where that promised a gain, this state lies 1.7 meV per Gd below parallel spins. Relaxing this order promised next to no gain, so its structure is the one to which the parallel start relaxed. The gap depends on the order: in r²SCAN and on the same k-points, another state, with a net moment of 7.0 μB per formula unit, has a gap that is 0.05 eV narrower. The list leaves out further states, from −1.5 up."]}}